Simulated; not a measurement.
{"material": "Fd-3m YRh₂(110) on Pnma LaGaO₃(001)", "family": "metals on semiconductors and insulators", "design": {"substrate": "LaGaO3", "film": "YRh2", "fit": 1}, "method": "One abrupt interface between two stoichiometric slabs in vacuum, at 0 K, with the film strained to the substrate. Indices are on the axes of each space group's standard setting. Each crystal was relaxed beforehand in r²SCAN+rVV10 in VASP. The learned potential PET-MAD ranked its faces and endings, and with D3 chose the arrangement, and but for magnetic metals and some other magnets set the film's thinning and inner displacements and each slab's far face, which DFT holds as they are. r²SCAN+rVV10 in our DFT code (PAW, 480 eV, dipole correction) relaxed up to 6 Å on each side of the interface, and the same atoms of each slab alone, for up to three pairs of endings. The values are those of the pair with the highest work of separation less the cost of its two cuts, which is the potential's less what the bare slabs gain in DFT. Band edges are those of the unstrained bulk crystals in HSE06, plus any spin–orbit shift from r²SCAN in VASP, lined up by the atoms' potentials in each slab's middle, and followed to the interface along any field there.", "check_against_measurements": {"summary": "The barriers were compared with published measurements on 249 pairs, whatever face was measured and with a pair's two barriers related by its measured gap, and were 0.45 eV off for electrons and 0.53 for holes (root mean square), with the largest misses on wide gaps. Their differences between two substrates under one metal beat predicting none, though for electrons only narrowly without the gaps of over 5 eV, but those between two metals on one substrate didn't: they were 0.44 eV off against 0.38, though 70% of those measured at 0.2 eV or more had the right sign. The works were compared with those of 62 pairs, mostly from liquid drops on ceramics or glass and then raised by 28% (the median by which the solid metals' calculated surface energies exceed their liquids' measured surface tensions), and were 0.76 J/m² too high on average, most of all on nitrides, SiC and diamond, and their differences were worse than predicting none (1.04 against 0.54 J/m²). The dipole is unchecked. Where two metals' barriers were calculated to differ by 0.65 eV or more, the measured difference was typically a third of that, so a ranking of metals is the calculation's, and may not hold in real contacts. The 25 electron barriers that were calculated at 0.6 eV or less, with 1.5 eV or more for holes, were 0.5 eV too low on average. About a fifth of the library was added after this comparison: most of its magnets, ordered alloys and semimetals, every crystal of over 24 atoms, and those with Pr, Nd or a noble gas. Eleven electron barriers with those metals, seven of them Cr's, were then 0.77 eV off, or 0.43 without Cr on BN, which was 2.2 eV too low. Three more were stopped unfinished.", "properties": {"electron barrier": {"bar": "missed, with an error in a change of substrate of 0.63 eV, against a bar of 0.40 and 1.31 for predicting no change", "least_change_taken_as_resolved": "0.65 eV"}, "hole barrier": {"bar": "missed, with an error in a change of substrate of 0.80 eV, against a bar of 0.40 and 1.71 for predicting no change", "least_change_taken_as_resolved": "0.8 eV"}}, "failed": {"a barrier's change between two metals on one substrate": "an error of 0.44 eV, against a bar of 0.40 and 0.38 for predicting no change", "work of separation": "an error in a change of 1.04 J/m², against a bar of 0.45 and 0.54 for predicting no change"}}, "known_limit": "Against measurements of liquid metals on crystals with a gap, this method's works of separation did worse than predicting no change. They are those of ideal, clean faces, and can be many times the measured ones, above all on diamond, SiC and nitrides.", "warnings": ["Nothing tests how far the two crystals would react in time, or whether this interface could be grown. Other faces, endings or oxygen contents can give very different values."], "caution": "Some of these results are doubtful; see the notes after them.", "substrate": {"formula": "LaGaO3", "space_group": "Pnma", "lattice_lengths_A": [5.491, 7.771, 5.51], "face": "(001)", "cells_in_the_ending": 1, "outer_planes_before_relaxing": "O₂, O at 0.9 Å, La₂Ga₂ at 1.2 Å, O at 1.6 Å (the cut goes through a plane of O₄, and leaves it partly filled, with O₂)", "on_the_relaxed_bare_face": "each element's outermost atom lies at a depth of 0.0 Å for O, 0.9 Å for La and 1.0 Å for Ga", "hse06_gap_eV": 5.5, "r2scan_rvv10_gap_without_spin_orbit_coupling_eV": 4.46, "spin_orbit_coupling_included": true, "bare_ionisation_energy_eV": 7.48, "bare_electron_affinity_eV": 1.97}, "film": {"formula": "YRh2", "space_group": "Fd-3m", "lattice_lengths_A": [7.482, 7.482, 7.482], "face": "(110)", "cells_in_the_ending": 1, "outer_planes_before_relaxing": "Y₂Rh₂, Rh₂ at 1.3 Å, Y₂Rh₂ at 2.6 Å", "on_the_relaxed_bare_face": "each element's outermost atom lies at a depth of 0.0 Å for Y and 0.1 Å for Rh", "note": "The lattice lengths are the unstrained crystal's, and the bare levels the strained film's.", "bare_work_function_eV": 3.54}, "fit": "1 cell of YRh₂(110) on 1 of LaGaO₃(001), with [1-10] along [100], in 42.7 Å² and 100 atoms; the film is strained by +3.9% and +3.8% in the plane and −3.5% along its normal", "values": {"electron_barrier_eV": 1.93, "hole_barrier_eV": 3.58, "work_of_separation_J_per_m2": 2.88, "shortest_distance_across_A": 2.17, "interface_dipole_eV": -0.36}, "standard_errors": {"electron_barrier_eV": 0.03, "hole_barrier_eV": 0.03, "interface_dipole_eV": 0.1}, "definitions": {"electron_barrier_eV": "The substrate's conduction edge less the Fermi level.", "hole_barrier_eV": "The Fermi level less the substrate's valence edge.", "work_of_separation_J_per_m2": "The energy to part the interface into two relaxed slabs, with the film still strained.", "shortest_distance_across_A": "The shortest distance between an atom of the substrate and one of the film.", "interface_dipole_eV": "How far joining raises the film's levels against the substrate's, from where a common vacuum level puts them.", "standard_errors": "Rough allowances for tied endings, a field in a slab, charge in r²SCAN's bands or a semimetal's gap on the k-mesh. They aren't statistical, and leave out the method's own error."}, "search": ["the learned potential PET-MAD, with D3's dispersion, relaxed 56 placings of 6 pairs of endings, and has a work of separation of 2.63 J/m² for this one", "LaGaO₃ ends, before relaxing and in one cell of its face, in O₂, O at 0.9 Å, La₂Ga₂ at 1.2 Å, O at 1.6 Å (the cut goes through a plane of O₄, and leaves it partly filled, with O₂)", "YRh₂ ends, before relaxing and in one cell of its face, in Y₂Rh₂, Rh₂ at 1.3 Å, Y₂Rh₂ at 2.6 Å"], "other_endings": ["in the same DFT with LaGaO₃ ending in O₂, O at 1.1 Å, La₂Ga₂ at 1.5 Å, O at 1.9 Å (the cut goes through a plane of O₄, and leaves it partly filled, with O₂), which ranks 0.00 J/m² behind: electron barrier 1.99 eV, hole barrier 3.52 eV, dipole −0.57 eV and work of separation 2.88 J/m², with a bare ionisation energy of 7.63 eV for LaGaO₃ and Y–O nearest across (its joined cell's furthest atom, of O, moved 2.86 Å; less sure, for a rearranged joined cell and the start of a reaction or of mixing)", "in the same DFT with YRh₂ ending in Rh₂, Y₂Rh₂ at 1.3 Å, Rh₂ at 2.6 Å, which ranks 0.44 J/m² behind: electron barrier 1.55 eV, hole barrier 3.95 eV, dipole +0.68 eV and work of separation 2.44 J/m², with a bare work function of 4.20 eV for YRh₂ and Rh–O nearest across (its joined cell's furthest atom, of O, moved 1.67 Å; less sure, for a rearranged joined cell and the start of a reaction or of mixing)", "another pair of endings ties with the first, in this ranking or in the potential's alone, so its values could have come first"], "bonding": "shortest distance across 2.17 Å (Y–O, the film's atom first); contacts within 1.17 times their covalent radii and 0.7 Å of both atoms' shortest: Y–O 11.7 per nm² at 2.17–2.34 Å, Rh–Ga 4.7 per nm² at 2.62–2.64 Å, Y–Ga 2.3 per nm² at 2.88 Å, Rh–La 2.3 per nm² at 3.81 Å", "structure": {"cell_A": [[5.491, 0.0, 0.0], [0.0, 7.771, 0.0], [0.0, 0.0, 44.8]], "symbols": "O O O La Ga Ga La O O O O O O La Ga Ga La O O O O O O La Ga Ga La O O O O O O La Ga Ga La O O O O O O La Ga Ga La O O O O O O La Ga Ga La O O O O O O La Ga Ga La O O O Rh Rh Y Y Rh Rh Rh Rh Y Y Rh Rh Rh Rh Y Y Rh Rh Rh Rh Y Y Rh Rh Rh Rh Y Y Rh Rh", "substrate_atoms": 70, "positions_from_the_learned_potential_A": [[4.54, 3.84, 6.58], [4.55, 0.04, 6.58], [2.49, 5.83, 7.19], [0.05, 1.95, 7.5], [2.94, 7.71, 7.58], [2.94, 3.96, 7.58], [5.48, 5.83, 7.5], [2.63, 1.94, 7.64], [1.28, 4.03, 8.74], [1.28, 7.63, 8.74], [3.95, 4.17, 9.19], [3.95, 7.48, 9.18], [5.37, 1.94, 9.91], [2.6, 5.83, 10.28], [0.01, 0.01, 10.3], [0.01, 3.87, 10.3], [2.82, 1.94, 10.27], [0.13, 5.83, 10.64], [1.51, 3.58, 11.54], [1.51, 0.3, 11.54], [4.26, 3.6, 11.82], [4.26, 0.29, 11.82], [2.8, 5.83, 12.68], [0.12, 1.94, 13.03], [2.75, 0.0, 13.06], [2.75, 3.89, 13.06], [5.37, 5.83, 13.09], [2.7, 1.94, 13.44], [1.23, 4.17, 14.29], [1.23, 7.48, 14.29], [3.97, 4.17, 14.58], [3.97, 7.48, 14.58], [5.44, 1.94, 15.43], [2.62, 5.83, 15.78], [0.0, 0.0, 15.81], [0.0, 3.89, 15.81], [2.87, 1.94, 15.84], [0.05, 5.83, 16.2], [1.52, 3.6, 17.05], [1.52, 0.29, 17.05], [4.26, 3.6, 17.34], [4.26, 0.29, 17.34], [2.8, 5.83, 18.19], [0.12, 1.94, 18.54], [2.75, 0.0, 18.57], [2.75, 3.89, 18.57], [5.37, 5.83, 18.6], [2.7, 1.94, 18.95], [1.21, 4.17, 19.77], [1.28, 7.48, 19.88], [3.94, 4.11, 20.16], [4.02, 7.48, 20.04], [5.44, 1.94, 21.02], [2.69, 5.85, 21.29], [5.47, 7.75, 21.33], [0.02, 3.88, 21.28], [2.81, 2.0, 21.37], [5.43, 5.83, 21.72], [1.45, 3.74, 22.48], [1.47, 0.22, 22.67], [4.27, 3.59, 23.15], [4.08, 0.34, 22.73], [2.8, 5.79, 23.8], [0.16, 1.81, 24.01], [2.88, 7.62, 24.14], [3.31, 4.18, 24.8], [0.44, 5.38, 24.02], [4.13, 0.53, 25.42], [1.81, 3.09, 25.08], [1.46, 0.18, 25.38], [0.19, 2.42, 38.22], [2.95, 6.67, 38.21], [0.2, 7.34, 37.31], [2.95, 1.71, 37.31], [4.31, 4.52, 37.0], [1.57, 4.52, 37.0], [2.94, 6.49, 35.78], [0.2, 2.54, 35.78], [2.94, 3.57, 34.56], [0.19, 5.48, 34.56], [1.56, 0.64, 34.57], [4.31, 0.64, 34.57], [0.19, 2.58, 33.24], [2.94, 6.47, 33.24], [0.19, 7.48, 31.96], [2.94, 1.58, 31.96], [4.31, 4.53, 31.96], [1.56, 4.53, 31.96], [2.95, 6.48, 30.67], [0.22, 2.57, 30.63], [2.96, 3.56, 29.43], [0.24, 5.44, 29.53], [1.54, 0.61, 29.34], [4.24, 0.67, 29.37], [0.12, 2.6, 28.08], [2.9, 6.34, 28.16], [0.01, 7.37, 26.97], [2.71, 1.66, 26.74], [4.44, 4.53, 26.88], [1.66, 4.5, 26.95]], "relaxed_positions_A": [[4.54, 3.84, 6.58], [4.55, 0.04, 6.58], [2.49, 5.83, 7.19], [0.05, 1.95, 7.5], [2.94, 7.71, 7.58], [2.94, 3.96, 7.58], [5.48, 5.83, 7.5], [2.63, 1.94, 7.64], [1.28, 4.03, 8.74], [1.28, 7.63, 8.74], [3.95, 4.17, 9.19], [3.95, 7.48, 9.18], [5.37, 1.94, 9.91], [2.6, 5.83, 10.28], [0.01, 0.01, 10.3], [0.01, 3.87, 10.3], [2.82, 1.94, 10.27], [0.13, 5.83, 10.64], [1.51, 3.58, 11.54], [1.51, 0.3, 11.54], [4.26, 3.6, 11.82], [4.26, 0.29, 11.82], [2.8, 5.83, 12.68], [0.12, 1.94, 13.03], [2.75, 0.0, 13.06], [2.75, 3.89, 13.06], [5.37, 5.83, 13.09], [2.7, 1.94, 13.44], [1.23, 4.17, 14.29], [1.23, 7.48, 14.29], [3.97, 4.17, 14.58], [3.97, 7.48, 14.58], [5.44, 1.94, 15.43], [2.62, 5.83, 15.78], [0.0, 0.0, 15.81], [0.0, 3.89, 15.81], [2.87, 1.94, 15.84], [0.05, 5.83, 16.2], [1.52, 3.6, 17.05], [1.52, 0.29, 17.05], [4.26, 3.6, 17.34], [4.26, 0.29, 17.34], [2.8, 5.83, 18.19], [0.12, 1.94, 18.54], [2.75, 0.0, 18.57], [2.75, 3.89, 18.57], [5.37, 5.83, 18.6], [2.7, 1.94, 18.95], [1.26, 4.17, 19.84], [1.23, 7.48, 19.78], [3.98, 4.13, 20.09], [3.99, 7.5, 20.03], [5.52, 1.97, 20.97], [2.65, 5.83, 21.26], [5.48, 7.79, 21.25], [0.0, 3.87, 21.34], [2.82, 2.03, 21.43], [5.47, 5.83, 21.61], [1.45, 3.74, 22.69], [1.47, 0.19, 22.53], [4.27, 3.62, 22.9], [4.22, 0.31, 22.69], [2.92, 5.83, 23.63], [0.08, 1.84, 24.04], [2.78, 7.69, 23.97], [2.78, 3.93, 24.35], [-0.04, 5.77, 23.92], [4.18, 0.01, 25.33], [2.66, 1.93, 24.29], [1.35, -0.1, 25.28], [0.06, 2.06, 37.99], [2.82, 6.3, 37.98], [0.07, 6.97, 37.08], [2.82, 1.34, 37.08], [4.18, 4.16, 36.77], [1.44, 4.16, 36.77], [2.81, 6.12, 35.55], [0.07, 2.18, 35.55], [2.81, 3.2, 34.33], [0.06, 5.11, 34.33], [1.44, 0.27, 34.34], [4.18, 0.27, 34.34], [0.06, 2.21, 33.01], [2.81, 6.1, 33.01], [0.06, 7.11, 31.73], [2.81, 1.21, 31.73], [4.18, 4.16, 31.73], [1.44, 4.16, 31.73], [2.8, 6.09, 30.43], [0.06, 2.23, 30.4], [2.81, 3.2, 29.17], [0.06, 5.03, 29.29], [1.45, 0.29, 29.16], [4.14, 0.3, 29.17], [0.05, 2.31, 27.82], [2.79, 5.91, 27.92], [0.03, 7.09, 26.9], [2.76, 1.33, 26.49], [4.18, 4.15, 26.57], [1.4, 4.16, 26.56]], "largest_force_eV_per_A": 0.057}, "notes_on_the_results": {"warnings": ["LaGaO₃'s bare levels, and so the dipole, are those of its partly filled plane, and may be far from a real surface's. So may the line-up, where the crystals hardly bond.", "The joined cell has rearranged, moving an atom of O in LaGaO₃ by 2.8 Å, and another search could end elsewhere.", "The crystals have begun to react or mix, and the values include that. These atoms have lost at least half of their shortest bonds to their own crystal, and are bonded to the other: 1 O of LaGaO₃ (from Ga to Y)."]}, "run_times": ["structure search with the learned potential PET-MAD and D3 (100 atoms): 516 s on 16 vCPUs (AMD EPYC).", "r²SCAN+rVV10 potentials and edges of a bulk crystal in our DFT code (20 atoms): 6 s on 16 vCPUs (AMD EPYC).", "HSE06 band edges of a bulk crystal in our DFT code (20 atoms): 12 s on 60 vCPUs (AMD EPYC).", "r²SCAN+rVV10 relaxation of a slab in our DFT code, 7 runs (30 to 100 atoms): 54 to 813 s each on 16 vCPUs (AMD EPYC, Intel Xeon).", "r²SCAN+rVV10 single point of a slab in our DFT code, 7 runs (30 to 100 atoms): 34 to 259 s each on 16 vCPUs (Intel Xeon)."]}